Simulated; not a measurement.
{"reaction": "Rh(C2H4)2(acac) + GeH4 → RhH(C2H4)2(GeH3)(acac)", "what": "Oxidative addition in the gas: the metal inserts into the Ge–H bond of GeH4.", "abbreviations": {"acac": "acetylacetonate, C5H7O2"}, "about": "One reaction of two uncharged molecules in the gas. The first is a precursor for atomic layer or chemical vapour deposition, a fragment of one or the product of its earlier exchanges, and the other a co-reactant, etchant, by-product or radical that it may meet. Such reactions run where doses overlap, and are only analogues of those on a surface. The reaction was listed by rule, so the same pair may react faster in another way, and its molecules may never have been made. Each is taken as a monomer, though some, such as BH3 and many of Al's, dimerise. Formulas show which atoms are joined, and no multiple bonds.", "method": {"program": "PySCF 2.15.1, in Gaussian basis sets with density fitting. Elements beyond Kr have scalar-relativistic core potentials, and lighter ones no relativity.", "search": "The learned potential OrbMol-v2 searched each molecule's shapes, conformers and spins. It sought the path from random guesses with the bonds half made, and by drawing the free molecules together, and followed each saddle down on both sides. Isomers of one complex are taken to interconvert freely.", "structures": "The lowest few forms of each molecule and the lowest path's saddles were relaxed in ωB97X-D3(BJ), in def2-TZVP with def2-SVP on C and H. So were that path's intermediates, and the reactants' complex and the deepest one where the potential binds them by over 34 kJ/mol, in one whole spin. That functional also gave the harmonic vibrations (by finite differences), the dipoles, the Mayer bond orders and the Hirshfeld charges, whose free atoms are spherical, spin-restricted Hartree–Fock ones.", "energies": "Single points on those structures in def2-TZVPD, with no counterpoise correction. ωB97M-V is the main method, and each molecule has the spin that is lowest in it. Open shells are unrestricted, and so is a singlet saddle, pair's complex or molecule with a partly filled d shell, where ωB97X-D3(BJ) finds that lower. Those states were tested for stability only in that functional, from which the others start. The d⁰ molecules of Cr, Ru and Os were tested too, unless a doubt says otherwise, but are taken as open shells only where all four functionals prefer that by 8 kJ/mol or more, since exact exchange favours it. Other singlet molecules are restricted and untested. r²SCAN has no exact exchange, and usually puts barriers too low. Spin–orbit coupling is left out, but for the levels of free O, OH and halogen atoms, which are from separate first-order PBE0 runs in our DFT code.", "thermal_terms": "Ideal gases at 1 bar, of rigid rotors with unscaled harmonic vibrations, each in one conformer. The entropy of modes under about 100 cm⁻¹ is damped by Grimme's formula. All the methods share these terms.", "rates": "Transition-state theory from the free reactants over each saddle, with Eckart's tunnelling. That is in series with their meeting, as hard spheres 5 Å across, and with the products' parting, by detailed balance with such a meeting (or for a single product, with its falling apart at kT/h). They're forward rates, in the limit of high pressure, with any complex in a steady state. An error of 10 kJ/mol changes one eightfold at 300 °C. The shared entropies' error can be tenfold too, and isn't in the spread."}, "known_errors": ["Against measurements on small molecules, ωB97M-V missed three of our five marks. Its reaction enthalpies are off by 7 kJ/mol on average (8%) in 27 cases with no transition metal, which passed, and by 20 (24%) in 14 with one, which missed. Its 16 rates of abstraction are off threefold on average, which passed. Its 12 other rates are off twentyfold, and their changes between like cases by 106%, which missed. The worst are its only two of transition metals: Ti(NMe2)4 with NH3 is ten million times too slow, for no known reason, and Fe(CO)4 with H2, which changes spin, 20,000 times too fast. Its 20 activation energies are off by 7 kJ/mol (42%), which missed. In that order CCSD(T), which lacks that Ti case, is off by 6%, 16%, elevenfold, eightfold and 21%. Four more cases have no calculated rate. Nearly all the rates are of silanes and germanes, and none is of Mo, W, Ru, Rh or Ir, nor of an exchange between centres, a silylation, an addition to an oxo or a transfer of O.", "In 47 random cases with a rate, most of them small, a separate search from other random starts gave one over ten times higher in 1 (2%), by 300,000 times, and over ten times lower in 2.", "DFT refines only the potential's lowest saddle for a stage, unless that fails. "], "molecules": {"Rh(C2H4)2(acac)": {"spin": "singlet", "charges_e": ["Rh +0.36"], "dipole_D": 1.29, "symmetry_number": 2}, "GeH4": {"spin": "singlet", "reacting_bonds": ["Ge–H 1.53 Å, order 0.96"], "charges_e": ["Ge +0.24"], "dipole_D": 0.0, "symmetry_number": 12}, "RhH(C2H4)2(GeH3)(acac)": {"spin": "singlet", "reacting_bonds": ["Rh–Ge 2.38 Å, order 0.93", "Rh–H 1.54 Å, order 0.79"], "charges_e": ["Rh +0.34"], "dipole_D": 2.92, "symmetry_number": 1}}, "the_parted_bond_in_the_product": "Ge–H 2.52 Å, order 0.07", "reaction_enthalpy_at_298_K_kJ_mol": {"ωB97M-V": -1.5, "PW6B95-D3(BJ)": 8.6, "PBE0-D3(BJ)": 1.9, "r²SCAN-D4": -8.7, "range": "17.3 kJ/mol, of values near zero", "signs": "differ"}, "of_which_zero_point_kJ_mol": 7.1, "reaction_entropy_at_298_K_J_mol_K": -132.5, "ωB97M-V_reaction_free_energy_at_1_bar_kJ_mol": {"100 °C": 48.3, "200 °C": 61.9, "300 °C": 75.2, "400 °C": 88.4}, "paths": [{"whole_spin": "singlet", "tries": 200, "path": "The lowest found. A lower one may exist.", "stages": [{"saddle_between": "the reactants' complex and the product, by descents in DFT", "imaginary_mode_cm-1": "105i", "enthalpy_over_the_free_reactants_at_298_K_kJ_mol": {"ωB97M-V": 33.5, "PW6B95-D3(BJ)": 39.0, "PBE0-D3(BJ)": 30.9, "r²SCAN-D4": 24.5, "range": "14.5 kJ/mol, 45% of their mean size", "signs": "agree"}, "of_which_zero_point_kJ_mol": 5.9, "entropy_at_298_K_J_mol_K": -147.2, "parting": ["Ge–H 1.70 Å, order 0.52"], "forming": ["Rh–Ge 2.64 Å, order 0.46", "Rh–H 1.68 Å, order 0.42"], "charge_on_the_first_reactants_atoms_e": 0.04, "structure_Å": "Rh 0.00 0.00 0.00; C 0.19 -2.05 -0.45; H 1.25 -2.29 -0.56; H -0.44 -2.38 -1.28; C -0.36 -1.93 0.85; H -1.41 -2.18 1.05; H 0.30 -2.02 1.72; C -1.57 0.72 -1.31; H -1.38 0.41 -2.34; H -1.64 1.80 -1.14; C -2.11 -0.17 -0.39; H -2.37 -1.18 -0.70; H -2.60 0.21 0.52; C -0.56 2.94 3.27; H -1.64 2.74 3.42; H -0.06 3.01 4.25; H -0.48 3.91 2.76; C 0.04 1.87 2.39; O -0.65 1.55 1.38; C 1.31 1.35 2.74; H 1.76 1.75 3.65; C 2.08 0.42 2.04; C 3.45 0.05 2.57; H 4.21 0.31 1.81; H 3.50 -1.04 2.72; H 3.69 0.56 3.51; O 1.79 -0.20 0.95; Ge 1.37 1.90 -1.20; H 0.63 2.68 -2.30; H 0.90 0.29 -1.39; H 2.82 1.69 -1.66; H 1.41 2.75 0.07"}]}], "rates": {"°C": [100, 200, 300, 400], "log10_rate_constant_cm3_per_molecule_and_s": {"ωB97M-V": [-18.9, -17.7, -17.0, -16.4], "PW6B95-D3(BJ)": [-19.6, -18.3, -17.5, -16.9], "PBE0-D3(BJ)": [-18.5, -17.5, -16.7, -16.2], "r²SCAN-D4": [-17.6, -16.7, -16.2, -15.7], "range": [2.0, 1.6, 1.3, 1.2]}, "ωB97M-V_log10_chance_per_collision": [-9.3, -8.2, -7.5, -7.0], "ωB97M-V_limited_at_300_°C_by": "a saddle", "ωB97M-V_tunnelling_factor_at_the_highest_saddle": [1.0, 1.0, 1.0, 1.0]}, "doubts": ["A single product has to lose its energy in collisions, so at a reactor's low pressure the rate can be far lower, or the product may fall apart in another way.", "Some of these results are doubtful; see the notes after them."], "notes_on_the_results": {"doubts": ["In ωB97X-D3(BJ) RhH(C2H4)2(GeH3)(acac) has a singlet form at least 33 kJ/mol lower, in which a new C–H bond has formed, so it may not last."]}, "run_times": ["search over shapes, conformers and spins, with the learned potential OrbMol-v2, 2 runs (27 to 32 atoms): 146 to 370 s each on 16 vCPUs (AMD EPYC).", "ωB97X-D3(BJ) relaxations and vibrations, and single points in four functionals, in PySCF, 2 runs (27 to 32 atoms): 2,553 to 9,469 s each on 16 vCPUs (AMD EPYC, Intel Xeon).", "search over shapes, conformers and spins, with the learned potential OrbMol-v2 (5 atoms): 10 s on 4 vCPUs (Intel Xeon).", "ωB97X-D3(BJ) relaxations and vibrations, and single points in four functionals, in PySCF (5 atoms): 24 s on 4 vCPUs (AMD EPYC).", "search for a reaction's path, with the learned potential OrbMol-v2, 2 runs (32 atoms): 1,965 to 2,220 s each on 16 vCPUs (AMD EPYC).", "ωB97X-D3(BJ) saddle search and vibrations, and single points in four functionals, in PySCF (32 atoms): 11,406 s on 16 vCPUs (Intel Xeon)."]}